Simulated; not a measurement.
{"formula": "Bi4Ir2O11", "space_group": "P-1", "property": "Bader charges", "method": {"name": "r²SCAN, with Bader's analysis of the density", "program": "our DFT code", "known_error": "In our tests on over 100 crystals, our DFT code's and VASP's mean charges of an element differed by 0.01 e in the median, and by about 0.3 e at most, in perchlorates, where our DFT code's match a calculation with all the electrons."}, "notes": ["Sites are numbered by element in the order of the structure's list, and are given only where an element's atoms differ by 0.05 e or more.", "A Bader charge is not an oxidation state: in a salt it's usually smaller, and in an alloy it also counts how the atoms share the space.", "Our own script averages the atoms' charges, and gives any maximum of the density on a bond between two like atoms of a non-metal or metalloid to those atoms.", "The values leave out spin–orbit coupling.", "The remaining notes are on the crystal's structure and ground state.", "The magnetic orders were compared without spin–orbit coupling, which is strong on Ir, and can change which is lowest.", "r²SCAN can choose the wrong magnetic order, or give one to a crystal that really has none."], "caution": "The crystal's structure or ground state is in some doubt; see the notes after the results.", "structure": {"cell": {"a": 6.568, "b": 7.546, "c": 9.722, "alpha": 79.07, "beta": 88.2, "gamma": 89.99}, "sites": [["Bi", "2i", 0.0145, 0.0482, 0.3258], ["Bi", "2i", 0.1065, 0.5465, 0.3328], ["Bi", "2i", 0.2476, 0.3691, 0.0233], ["Bi", "2i", 0.2502, 0.8706, 0.0231], ["Ir", "2i", 0.4339, 0.2021, 0.69], ["Ir", "2i", 0.4365, 0.6993, 0.6923], ["O", "2i", 0.0398, 0.1009, 0.102], ["O", "2i", 0.0806, 0.6009, 0.1091], ["O", "2i", 0.1387, 0.2386, 0.6663], ["O", "2i", 0.1416, 0.6697, 0.6749], ["O", "2i", 0.267, 0.2801, 0.2622], ["O", "2i", 0.269, 0.8413, 0.2668], ["O", "2i", 0.3393, 0.9492, 0.6969], ["O", "2i", 0.3931, 0.1551, 0.889], ["O", "2i", 0.4045, 0.6505, 0.8951], ["O", "2i", 0.4738, 0.5533, 0.2913], ["O", "2i", 0.5003, 0.7521, 0.5014]], "relaxed_in": "r²SCAN", "starting_structure": "a guess, made by putting other elements into another crystal's structure, and relaxing or resizing it with learned potentials"}, "values": {"mean_charges_e": {"Bi": 1.97, "Ir": 2.07, "O": -1.09}, "charges_of_unlike_sites_e": {"Bi1": 1.9, "Bi2": 1.94, "Bi3": 2.02, "Bi4": 2.03, "O1": -1.23, "O2": -1.23, "O3": -1.11, "O4": -1.1, "O5": -1.14, "O6": -1.13, "O7": -1.01, "O8": -1.1, "O9": -1.12, "O10": -1.0, "O11": -0.85}, "mean_basin_volumes_Å3": {"Bi": 18.2, "Ir": 11.9, "O": 12.7}}, "ground_state": {"method": "r²SCAN", "program": "our DFT code", "energy_above_hull_meV_per_atom": 17, "magnetic_order": "antiferromagnetic", "kind_of_order_is_decided_in_this_method": false}, "notes_on_the_results": {"notes": ["The remaining notes are on the crystal's structure and ground state.", "The magnetic order is undecided, since the lowest states are too close to rank with confidence.", "Without a U, the gap in r²SCAN of a compound with moments on an open d shell can be several times too narrow.", "Spin–orbit coupling takes the ground state's largest spin moment from 0.41 to 0.27 μB."]}, "run_times": {"this_property": ["Our DFT code, r²SCAN single point with Bader charges (68 atoms, 112 k-points, spin-polarised): 37 min on 16 vCPUs (AMD EPYC)."]}}